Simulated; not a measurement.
{"formula": "Ag3Po2Cl2", "space_group": "C2/m", "property": "orbital make-up of the electronic states", "method": {"name": "r²SCAN+rVV10, with Löwdin's projections of the states", "program": "our DFT code", "known_error": "In our tests on 61 crystals, our DFT code and VASP agreed within 0.05 eV on a centre and 1 point on a share nine times in ten, but another choice of orbitals often changes a share by 10 to 60% of itself, and typically moves a centre by 0.1 eV, or by 0.3 for an early metal's d and 0.7 for a metal's p."}, "notes": ["Our DFT code projects the states on free atoms' orbitals, made orthogonal by Löwdin's method, and our own script averages over energy, so counts and shares are approximate.", "A shell's centre is the mean energy of the middle 80% of its filled states, over all its element's atoms, and its marks are the means around their 10% and 90% points. Its count includes its share of the bonds, so a formally empty shell has one too.", "Energies are from the Fermi level, and states are counted down to −12 eV, or −17 for Po 6p and Cl 3p. A shell may have gaps between its marks, so its centre is a mean and needn't be a level. Weight in a distant band can pull a mark far out, and the centre too.", "Densities of states are of both spins, and are converged to about 5%, except beside narrow peaks and in dips. Those at the Fermi level are averaged over about 0.1 eV, so beside a steep edge they take in its tail.", "The rest of the states lies in shells that aren't named, such as most elements' outer s, or in no orbital, as between the atoms. Most metals' empty p shells aren't projected on, so their neighbours' counts and shares take in part of that weight.", "These states are calculated without spin–orbit coupling, which would split Po 6p.", "The remaining notes are on the crystal's structure and ground state.", "Nearly all the compounds of Po from which the hull is built are copies of like elements' compounds, so a missing competing phase is likelier than usual."], "values": {"filled_shells": {"Ag 4d": {"electrons_per_atom": 9.8, "centre_eV": -3.8, "lower_mark_eV": -5.1, "upper_mark_eV": -2.3}, "Po 6p": {"electrons_per_atom": 4.2, "centre_eV": -2.63, "lower_mark_eV": -5.0, "upper_mark_eV": -0.4}, "Cl 3p": {"electrons_per_atom": 5.6, "centre_eV": -4.04, "lower_mark_eV": -5.7, "upper_mark_eV": -1.6}}, "states_at_the_fermi_level_per_eV_per_atom": 0.44, "mean_states_per_eV_per_atom_in_ranges_from_the_fermi_level": {"−1.5 to 0 eV": 0.5, "−0.3 to 0 eV": 0.47, "0 to 0.3 eV": 0.28, "0 to 1.5 eV": 0.23}, "shares_at_the_fermi_level_percent": {"Po 6p": 68, "Ag 4d": 17, "Cl 3p": 10, "the rest": 5}, "states_at_the_fermi_level_per_eV_per_atom_of_its_element": {"Ag 4d": 0.17, "Po 6p": 1.03, "Cl 3p": 0.16}}, "structure": {"cell": {"a": 12.96, "b": 4.038, "c": 7.51, "beta": 115.22}, "sites": [["Ag", "2a", 0, 0, 0], ["Ag", "4i", 0.273, 0, 0.2558], ["Po", "4i", 0.1027, 0, 0.4577], ["Cl", "4i", 0.3599, 0, 0.9921]], "relaxed_in": "r²SCAN+rVV10", "starting_structure": "a guess, made by putting other elements into another crystal's structure, with its cell estimated from like compounds, by learned potentials and a fit to DFT's volumes"}, "ground_state": {"method": "r²SCAN+rVV10", "program": "our DFT code", "energy_above_hull_meV_per_atom": 69, "magnetic_order": "none"}, "notes_on_the_results": {"notes": ["Within 1.5 eV of the Fermi level the density of states, per eV and atom and averaged over about 0.1 eV, is highest (0.85) at the lower end of that range. Within 1.5 eV of the Fermi level it is lowest (0.081) at +0.50 eV.", "The remaining notes are on the crystal's structure and ground state.", "Spin–orbit coupling takes the ground state's density of states at the Fermi level from 0.44 to 0.32 per eV per atom."]}, "run_times": {"this_property": ["Our DFT code, r²SCAN+rVV10 single point with density of states (7 atoms, 486 k-points, 2,890-point k-mesh for the density of states): 48 s on 16 vCPUs (Intel Xeon)."]}}